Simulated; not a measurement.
{"film": "amorphous In–Si oxide (In:Si = 5:1)", "defect": "an oxygen vacancy", "series": "Oxygen vacancies in amorphous In–Si oxide (In:Si = 5:1), from site to site", "method": "Plane-wave PAW DFT in our DFT code, at the one k-point (¼, ¼, ¼) and at the film's own fixed lattice. r²SCAN found the structures, with the middle of a smooth cutoff at 330 eV in the searches and then at 540 eV. HSE06, DD-PBE0 and HISS are single points at those structures, at 510 eV. DD-PBE0 has 1/ε∞ = 0.274 of exact exchange, by the film's calculated ε∞, and HISS is a double range-separated hybrid. An even number of electrons was relaxed without spin, and then tested for a lower magnetic state in r²SCAN, but in the hybrids only at saddles with a narrow gap. \"HSE06, relaxed\" is no single point, but has each structure converged again in HSE06. At each charge DFT relaxed starting structures about the site, and for a full shell that stayed there a learned potential proposed more. The lowest form at the site was taken, which needn't be the lowest in the cell. Where hops were searched, it then settled, step by step, into any lower minimum that it reaches with its electrons kept, either over less than 0.2 eV or, if that minimum is no hop away, by a way no higher than its lowest hop. Values are for the settled form unless they say otherwise. A vacancy lies at that O site of the perfect film which is left over when all O are matched to those by the least movement, so it can move while trapped electrons stay on some of the same metals. An ionised one often settles at another site, and its main level then includes that move. Annealing, which wasn't done, would let an ionised one find lower sites and the glass close up further about it, and so raise its levels. Where no other start held two electrons, some moved metals or an O by 1 to 3 Å to make room for them, and how fast such a form arises is unknown. A hop moves an O or H by over 1.5 Å to another site, or changes what an H is bonded to. It keeps any trapped electrons at every minimum and saddle on its way, and in r²SCAN has a barrier back of at least 0.15 eV. Its barrier is r²SCAN's highest saddle over the start, with no zero-point energy or correction for images. Where it has several, those within 0.1 eV of that one were tested too, and some lower ones, as where its prefactor is large. Its rate adds the waiting time over any of them that lengthens the wait by a quarter or more in some method. An untested one may still be the slowest. A rate is along that one way, and counts no time in any minimum but the start. A hop's end may fall further. A single hop may be undone, so these aren't the activation energies of diffusion. Climbing-image nudged elastic bands (NEBs) ran towards the likeliest neighbouring minima. A saddle was sought at each hump, and any that converged was relaxed down both sides, until saddles, or NEBs with no hump, joined the two ends, or a few rounds had run. The lowest hops found are given, with each sort of end in turn. Rates are from harmonic transition-state theory with quantum modes and no thermal expansion, times Skodje and Truhlar's tunnelling factor for a parabolic barrier. A prefactor is one saddle's rate divided by exp(−barrier/kT), so it includes the zero-point energy, which the barrier leaves out. Every method's rate has r²SCAN's prefactor, in which any other mode within 15 cm⁻¹ of zero counts as 15. The modes are the whole cell's, at the lower cutoff. Structures and charges are r²SCAN's. A metal counts as bonded to O and to H within 2.65 and 2.45 Å for In and 2.15 and 1.95 Å for Si. A bond to O is broken or made if it passes that by 0.15 Å on both sides. Coordinates are in Å from the O, the vacant site, the H or the middle of two H.", "film's_making": "The film is modelled by 6 cubic and periodic cells of 155 atoms, with no surface and no hydrogen of their own. They're fully oxidised (In at +3, Si at +4), so no cation dopes them, and they have no carriers. A learned potential cooled each from a melt, at 30 K/ps from 1,900 to 700 K, at no pressure. Its cations began mixed at random, and cells so small can't show whether they would separate. r²SCAN relaxed the cells to zero pressure, though a cube keeps a shear stress, mostly of 1 to 2 GPa, and aged them: it put a vacancy (neutral, and +2) or a proton at each O, or a hydride beside each metal atom, relaxed, undid that and relaxed again, and kept forms that were over 0.04 eV lower with no O–O or metal–metal bond. A wider search can still find lower ones. A sputtered or ALD film isn't made so, and its structure may differ.", "known_errors": "A random sample of defects was repeated, across some tens of amorphous oxides of In or Sn with various other cations. At the same structures, 55 r²SCAN barriers differed in VASP by 0.04 eV (root mean square; 5% of their mean). Against the RPA at the same structures, 227 barriers differed by 14% of their mean in r²SCAN, 8% in HSE06, 7% in DD-PBE0 and 18% in HISS (root mean squares). On average r²SCAN's were 7% lower, and HISS's 7% higher. The following tests are of the same methods in amorphous In–Ga–Zn oxides, and not in this film. At 34 sites r²SCAN's search was repeated with twice the effort and another seed. Of their 50 lowest barriers, 37 stayed within 0.05 eV. The rest moved by a median of 24%, and three several-fold, mostly as the defect began in another form. At the full cutoff and with opposite finite differences, 12 hops' r²SCAN prefactors moved by 0.08 of a decade (root mean square; 20%), but the harmonic approximation itself wasn't tested. Converged again in cells eight times as large, in r²SCAN at the lower cutoff, 61 barriers moved by 0.10 eV (root mean square; 12% of their mean), and most where the defect rearranges the film widely. Nine more had saddles whose filled level lay over r²SCAN's conduction edge or within 0.3 eV of it, and at least four of those ionised. Even with their electrons kept at the defect, the nine fell by 25% on average (17% in HSE06 at those structures), and two by over 75%. ", "lab_check": "Nothing that this method gives for defects in this film has been checked against measurements. Against six measured amorphous oxides with Sn or Mg, HSE06's gaps were on average 31% too narrow, and HISS's and DD-PBE0's 12 and 15% off (root mean squares). What follows is of the same method in oxides of In, Ga and Zn alone. We found no measured barrier or rate that is known to be this defect's, so these values are unchecked. Models of films' anneals and transistors' drift that were built on like calculations have missed their tests against measurements.", "cell": {"atoms": "In50 Si10 O95", "side_Å": 12.69, "film's_density_g/cm³": 6.14}, "site": "cell 5, site 101 (In2Si), an O that was chosen at random, apart from its cell's others", "charges": [{"charge": "+2", "start": {"vacant_O_site_in_the_perfect_film,_which_isn't_the_chosen_one": {"its_metals_(and_how_many_O_each_has)": "In at 2.12 Å (6 O), In at 2.18 Å (5 O), In at 2.23 Å (5 O), In at 2.26 Å (6 O)", "Bader_charge_e": -1.28, "electron's_potential_energy_over_the_mean_at_O_eV": -0.06}}, "search": "26 relaxations at neighbouring places, 70 NEBs and 78 saddles", "hops": [{"hop": "the vacancy moves", "saddles_on_the_way": 1, "film's_change": {"furthest_move": "O by 1.82 Å", "move_over_0.5_Å": "1 O and 1 In", "bonds_broken": "1 In–O", "bonds_made": "2 In–O"}, "saddle": {"its_unstable_mode_moves_most": "O", "moving_O's_metals": "In at 2.07 Å (5 O), In at 2.08 Å (5 O)", "atoms_within_3.5_Å_of_the_moving_O_xyz": "O 0.00 0.00 0.00; In 1.36 1.45 0.57; In -0.02 -2.08 -0.05; In -1.21 1.76 -1.81; O 0.06 2.87 -0.32; In -0.74 -0.89 2.75; O -3.00 -0.70 -0.33; O 2.31 0.42 2.16; O -1.36 -2.49 1.46; O 1.90 -2.64 0.28; O -0.93 -2.57 -1.86; O -1.36 -0.03 -3.07; O -0.31 1.01 3.26; O -2.76 2.05 -0.46", "imaginary_wavenumber_cm⁻¹": 133}, "end": {"metals_about_the_emptied_site": "In4"}, "end_over_the_start_eV": {"r²SCAN": -0.1, "HSE06": -0.09, "DD-PBE0": -0.1, "HISS": -0.12, "HSE06, relaxed": -0.12}, "barrier_eV": {"r²SCAN": 0.33, "HSE06": 0.34, "DD-PBE0": 0.34, "HISS": 0.34, "HSE06, relaxed": 0.35}, "barrier's_range_across_methods": {"eV": 0.02, "percent_of_their_mean": 5}, "repeats": [{"method": "Exact exchange with RPA correlation in our DFT code, on r²SCAN's orbitals, with a screening cutoff of 200 eV and at the same k-point and structures. The program warns of so coarse a mesh, but in one InGaZnO₄ cell a 2×2×2 one moved a level and two barriers by under 0.01 eV (about 1% of a barrier).", "barrier_eV": 0.34}], "zero-point_change_eV": -0.01, "rates": {"100 °C": {"prefactor_THz": 1.8, "log10_of_the_rate_per_second": {"r²SCAN": 7.8, "HSE06": 7.7, "DD-PBE0": 7.7, "HISS": 7.7, "HSE06, relaxed": 7.6}, "range_in_decades": 0.2}, "250 °C": {"prefactor_THz": 1.8, "log10_of_the_rate_per_second": {"r²SCAN": 9.1, "HSE06": 9.0, "DD-PBE0": 9.0, "HISS": 9.0, "HSE06, relaxed": 8.9}, "range_in_decades": 0.2}, "400 °C": {"prefactor_THz": 1.8, "log10_of_the_rate_per_second": {"r²SCAN": 9.8, "HSE06": 9.7, "DD-PBE0": 9.7, "HISS": 9.7, "HSE06, relaxed": 9.7}, "range_in_decades": 0.1}}}, {"hop": "the vacancy moves", "saddles_on_the_way": 1, "film's_change": {"furthest_move": "O by 2.66 Å", "move_over_0.5_Å": "6 O and 2 In", "bonds_broken": "4 In–O", "bonds_made": "4 In–O"}, "saddle": {"its_unstable_mode_moves_most": "O", "moving_O's_metals": "In at 1.98 Å (5 O), In at 2.05 Å (5 O), In at 2.20 Å (5 O)", "atoms_within_3.5_Å_of_the_moving_O_xyz": "O 0.00 0.00 0.00; In 1.14 -0.74 -1.44; In 0.42 0.40 1.97; In -2.14 -0.52 0.00; O -1.73 0.40 1.85; O -1.94 0.34 -1.82; O 1.71 -1.35 1.88; In -1.38 2.66 0.37; O 0.66 2.39 1.78; O 1.67 1.14 -2.50; O 0.94 -3.13 -1.11; O 3.04 -1.28 -1.02; O 0.21 -1.32 -3.21; O -2.32 -2.60 -0.05", "imaginary_wavenumber_cm⁻¹": 65}, "end": {"metals_about_the_emptied_site": "In4"}, "end_over_the_start_eV": {"r²SCAN": -0.59, "HSE06": -0.64, "DD-PBE0": -0.65, "HISS": -0.73, "HSE06, relaxed": -0.63}, "barrier_eV": {"r²SCAN": 0.45, "HSE06": 0.48, "DD-PBE0": 0.49, "HISS": 0.51, "HSE06, relaxed": 0.48}, "barrier's_range_across_methods": {"eV": 0.06, "percent_of_their_mean": 12}, "zero-point_change_eV": -0.03, "rates": {"100 °C": {"prefactor_THz": 86.0, "log10_of_the_rate_per_second": {"r²SCAN": 7.8, "HSE06": 7.4, "DD-PBE0": 7.4, "HISS": 7.1, "HSE06, relaxed": 7.5}, "range_in_decades": 0.8}, "250 °C": {"prefactor_THz": 83.0, "log10_of_the_rate_per_second": {"r²SCAN": 9.6, "HSE06": 9.3, "DD-PBE0": 9.2, "HISS": 9.0, "HSE06, relaxed": 9.3}, "range_in_decades": 0.5}, "400 °C": {"prefactor_THz": 82.0, "log10_of_the_rate_per_second": {"r²SCAN": 10.5, "HSE06": 10.3, "DD-PBE0": 10.3, "HISS": 10.1, "HSE06, relaxed": 10.3}, "range_in_decades": 0.4}}}, {"hop": "the vacancy moves", "saddles_on_the_way": 3, "at_the_highest": "a rearrangement on the way", "film's_change": {"furthest_move": "O by 2.12 Å", "move_over_0.5_Å": "8 O and 6 In", "bonds_broken": "9 In–O", "bonds_made": "9 In–O"}, "saddle": {"its_unstable_mode_moves_most": "In", "moving_O's_metals": "In at 2.17 Å (5 O), In at 2.18 Å (5 O), In at 2.21 Å (5 O)", "atoms_within_3.5_Å_of_the_moving_O_xyz": "O 0.00 0.00 0.00; In 0.69 1.96 -0.60; In -0.58 -0.71 1.98; In -1.64 -0.56 -1.37; In 2.15 -1.67 0.05; O 1.17 0.84 -2.36; O -0.74 -2.45 -1.33; O 0.98 -2.17 1.81; O -1.74 0.95 2.28; O -2.54 -1.92 0.34; O -0.69 3.13 0.49; O 2.27 -1.45 -2.02", "imaginary_wavenumber_cm⁻¹": 60}, "end": {"metals_about_the_emptied_site": "In3"}, "end_over_the_start_eV": {"r²SCAN": 0.31, "HSE06": 0.53, "DD-PBE0": 0.53, "HISS": 0.61, "HSE06, relaxed": 0.53}, "barrier_eV": {"r²SCAN": 0.5, "HSE06": 0.75, "DD-PBE0": 0.77, "HISS": 0.91, "HSE06, relaxed": 0.75}, "barrier's_range_across_methods": {"eV": 0.41, "percent_of_their_mean": 55}, "zero-point_change_eV": -0.07, "rates": {"100 °C": {"prefactor_THz": 57.0, "log10_of_the_rate_per_second": {"r²SCAN": 7.0, "HSE06": 3.6, "DD-PBE0": 3.3, "HISS": 1.5, "HSE06, relaxed": 3.7}, "range_in_decades": 5.5}, "250 °C": {"prefactor_THz": 44.0, "log10_of_the_rate_per_second": {"r²SCAN": 8.8, "HSE06": 6.4, "DD-PBE0": 6.2, "HISS": 4.9, "HSE06, relaxed": 6.4}, "range_in_decades": 3.9}, "400 °C": {"prefactor_THz": 39.0, "log10_of_the_rate_per_second": {"r²SCAN": 9.9, "HSE06": 8.0, "DD-PBE0": 7.8, "HISS": 6.8, "HSE06, relaxed": 8.0}, "range_in_decades": 3.0}}}], "notes": ["It also shifts to and from a neighbouring place, over less than 0.2 eV and with too low a barrier back to count as a hop."]}, {"charge": "0", "start": {"vacant_O_site_in_the_perfect_film": {"its_metals_(and_how_many_O_each_has)": "Si at 1.63 Å (4 O), In at 2.10 Å (5 O), In at 2.40 Å (6 O)", "Bader_charge_e": -1.54, "electron's_potential_energy_over_the_mean_at_O_eV": -0.69}, "trapped_electrons": {"of_the_highest_filled_level": "In with 4 O has 29% (and gains 0.88 e), In with 5 O has 8% (and gains 0.20 e)", "closest_of_those_metals": "In–In at 2.88 Å, against 3.24 in the perfect film"}}, "search": "13 relaxations at neighbouring places, 26 NEBs and 30 saddles", "ionising": "It can give electrons to the conduction band. In r²SCAN the lowest such way found has its top 0.29 eV over the start. That is only an upper bound, and has no rate, since the band lies well over its true edge at this k-point. That way is lower than any hop that was found at this charge, so in r²SCAN it would probably ionise first.", "hops": [{"hop": "the vacancy moves", "saddles_on_the_way": 2, "film's_change": {"furthest_move": "O by 2.31 Å", "move_over_0.5_Å": "8 O, 1 Si and 5 In", "bonds_broken": "11 In–O and 1 Si–O", "bonds_made": "14 In–O"}, "saddle": {"its_unstable_mode_moves_most": "O", "moving_O's_metals": "In at 2.08 Å (5 O), In at 2.37 Å (5 O), In at 2.48 Å (5 O)", "atoms_within_3.5_Å_of_the_moving_O_xyz": "O 0.00 0.00 0.00; In 1.73 -0.82 0.82; In 0.32 -0.36 -2.32; In -1.44 0.90 1.81; In -2.14 -1.53 -0.86; O 0.90 1.55 -2.29; O -2.79 -0.24 0.79; O -0.71 2.74 0.92; O 0.63 -2.13 2.06; In -0.38 2.74 -1.28; O 3.02 0.03 -0.68; O -1.72 -0.57 -2.87; O -2.30 1.92 -1.66; O 1.26 -2.23 -2.31", "imaginary_wavenumber_cm⁻¹": 75}, "end": {"trapped_electrons": {"of_the_highest_filled_level": "Si with 3 O has 22% (and gains 0.91 e), In with 4 O has 15% (and gains 0.45 e)", "closest_of_those_metals": "Si–In at 2.92 Å, against 3.57 in the perfect film"}, "metals_about_the_emptied_site": "In3"}, "end_over_the_start_eV": {"r²SCAN": 1.46, "HSE06": 1.67, "DD-PBE0": 1.68, "HISS": 1.84, "HSE06, relaxed": 1.65}, "barrier_eV": {"r²SCAN": 2.16, "HSE06": 2.28, "DD-PBE0": 2.29, "HISS": 2.44, "HSE06, relaxed": 2.27}, "barrier's_range_across_methods": {"eV": 0.28, "percent_of_their_mean": 12}, "repeats": [{"method": "Exact exchange with RPA correlation in our DFT code, on r²SCAN's orbitals, with a screening cutoff of 200 eV and at the same k-point and structures. The program warns of so coarse a mesh, but in one InGaZnO₄ cell a 2×2×2 one moved a level and two barriers by under 0.01 eV (about 1% of a barrier).", "barrier_eV": 2.18}], "zero-point_change_eV": -0.08, "rates": {"100 °C": {"prefactor_THz": 220.0, "log10_of_the_rate_per_second": {"r²SCAN": -14.8, "HSE06": -16.4, "DD-PBE0": -16.6, "HISS": -18.6, "HSE06, relaxed": -16.3}, "range_in_decades": 3.8}, "250 °C": {"prefactor_THz": 160.0, "log10_of_the_rate_per_second": {"r²SCAN": -6.6, "HSE06": -7.7, "DD-PBE0": -7.9, "HISS": -9.3, "HSE06, relaxed": -7.6}, "range_in_decades": 2.7}, "400 °C": {"prefactor_THz": 140.0, "log10_of_the_rate_per_second": {"r²SCAN": -2.0, "HSE06": -2.9, "DD-PBE0": -3.0, "HISS": -4.1, "HSE06, relaxed": -2.8}, "range_in_decades": 2.1}}}], "notes": ["The search went on past any minimum in which its electrons stayed on the same two metals, or in the same lone pair of a Sn, Sb or Ge, and counted that as its own site."]}], "note_on_the_runs": "A run of rough relaxations has up to four, with the time of all and the steps of the longest.", "run_times": ["rough r²SCAN relaxations of a search, in our DFT code, 13 runs (154 atoms): 68 to 644 s each on 4 vCPUs (AMD EPYC).", "rough r²SCAN bands, with their saddles and descents, in our DFT code, 96 runs (154 atoms): 133 to 6,142 s each on 4 vCPUs (AMD EPYC, AMD EPYC 9755, Intel Xeon).", "r²SCAN saddle search and single point, in our DFT code, 5 runs (154 atoms): 284 to 1,450 s each on 8 vCPUs (AMD EPYC 9755, Intel Xeon).", "single points in HSE06, DD-PBE0, HISS, with the search for lower states, in our DFT code, 8 runs (154 atoms): 34 to 62 s each on one H100.", "HSE06 saddle search and single point, in our DFT code, 4 runs (154 atoms): 26 to 28 s each on one H100.", "r²SCAN relaxation and single point, in our DFT code, 5 runs (154 atoms): 185 to 445 s each on 8 vCPUs (AMD EPYC 9755, Intel Xeon).", "HSE06 relaxation and single point, in our DFT code, 4 runs (154 atoms): 21 to 23 s each on one H100.", "the whole cell's rough r²SCAN force constants, by finite differences, in our DFT code, 6 runs (154 atoms): 130 to 172 s each on one H100.", "single point with r²SCAN, then the RPA, in our DFT code, 4 runs (154 atoms): 80 to 87 s each on one H100."]}